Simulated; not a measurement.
{"formula": "RhPtSb2", "space_group": "P-3m1", "property": "plasma frequency and Fermi velocity", "method": {"name": "r²SCAN", "program": "The DFT code and BoltzTraP2 26.3.1", "known_error": "In our tests on 28 metals, its plasma frequencies missed the measured ones by 13% in the median and were mostly too high, most of all in the magnets Fe and FeSn, at 1.7 and 2.6 times the measured."}, "notes": ["BoltzTraP2 interpolated the bands from 724 irreducible k-points. The sums over the Fermi surface are at 300 K, without spin–orbit coupling. The plasma frequency is Drude's, unscreened. All electrons are taken to have one mean free path λ, which isn't calculated. Correlations that make electrons heavier are left out."], "values": {"plasma_frequency_eV": 6.22, "rms_fermi_velocity_1e5_m_per_s": 8.2, "resistivity_times_mean_free_path_1e-16_ohm_m2": 10.8, "lowest_plasma_frequency_eV": 5.83, "highest_plasma_frequency_eV": 6.41, "resistivity_times_mean_free_path_along_best_axis_1e-16_ohm_m2": 10.1, "resistivity_times_mean_free_path_along_worst_axis_1e-16_ohm_m2": 12.4}, "structure": {"cell": {"a": 4.073, "c": 5.548}, "sites": [["Rh", "1a", 0, 0, 0], ["Pt", "1b", 0, 0, 0.5], ["Sb", "2d", "1/3", "2/3", 0.2408]], "relaxed_in": "r²SCAN", "starting_structure": "a guess, made by putting other elements into another crystal's structure, and relaxing or resizing it with learned potentials"}, "ground_state": {"method": "r²SCAN", "program": "dft", "energy_above_hull_meV_per_atom": 2, "magnetic_order": "none"}, "notes_on_the_results": {"notes": ["The plasma frequency is 6.41 eV in the ab plane and 5.83 along c, with a root mean square of 6.22. On their own k-mesh, these sums have 0.44 states per eV and atom at the Fermi level.", "The resistivity times λ is 10.1 × 10⁻¹⁶ Ω m² in the ab plane and 12.4 along c, with a harmonic mean of 10.8."]}, "run_times": {"this_property": ["r²SCAN single point with band energies, 4 runs (4 atoms, 700 k-points): from 8 s (bands at 101 k-points) to 13 s (bands at 320 k-points) on 4 vCPUs (AMD EPYC), summing to 45 s.", "r²SCAN single point with band energies (4 atoms, 700 k-points, bands at 724 k-points): 9 s on 16 vCPUs (Intel Xeon).", "BoltzTraP2, band interpolation and Boltzmann transport, 3 runs (4 atoms, 4 bands): from 8 s (101 irreducible k-points) to 12 s (724 irreducible k-points) on 4 vCPUs (AMD EPYC), summing to 29 s.", "Together these used 7.3 vCPU-minutes."]}}